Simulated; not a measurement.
{"title": "Ordered monolayers of R–NH₂ (R = 1H,1H,2H,2H-perfluorodecyl) on bare GaN(10-10)", "method": "Plane-wave PAW DFT in VASP 6.6.1, at 0 K with no vibrations. rev-vdW-DF2 relaxed the structures, and r²SCAN+rVV10, optB88-vdW and BEEF-vdW are single points on those. The three vdW-DFs use VASP's recommended PAW datasets at 500 eV, and r²SCAN+rVV10 harder ones at 600 eV. The single points have real-space projectors, a dipole correction and on a metal a finer mesh of k-points than the relaxations. Smearing is Gaussian, of 0.15 eV on a metal and otherwise 0.03, and energies are extrapolated to none. At each density, rigid molecules with extended chains were packed from random starts, the learned potential PET-MAD-S with D3 relaxed and varied the best of those, and DFT relaxed the lowest few. The free molecule is the lowest of up to four conformers, with its chain extended. A second search on the potential began from the lowest arrangements of the heads and their protons that it had found with ethyl tails. Where a layer seemed to lie too high it had a further start, which was built from a like layer with another tail or on a like face, or came from a longer search on the potential.", "known_errors": "This kind of calculation missed our marks against measured monolayers, each of which was compared at its measured density, or else at the one with the lowest energy per molecule. For 33 layers the change of work function was off by 0.5 to 0.6 eV (69 to 87%, by the functional), mostly too negative, which is about as poor as guessing one value. Only 8 of those were measured from a clean face, and there rev-vdW-DF2 was off by 0.4 eV (56%). The tilts of 22 were off by 23° (109%), mostly too large. The thicknesses of 13 were off by 18%, and the densities of 18 by 19%, both mostly too small. The energies are unchecked. A second, harder search of 55 random layers found a packing over 0.1 eV lower for 3 of them, by up to 0.3 eV (16%). It moved their changes of work function, which depend strongly on the packing, by about 0.14 eV (12%) on average, and by up to 1.6 eV. Finer k-points moved 16 layers' energies by at most 0.02 eV (0.3% on average). The layer is a perfect crystal with at most three molecules in its cell, on a flat face. So small a cell can space the heads unevenly, which overstates a layer's crowding. A real layer has disordered chains, domains and pinholes, and may rebuild the face, as thiolates do on Cu, Ag and Au by binding adatoms. The search started from the stated form of the head, with acidic protons free to move, so another form may be lower. No barrier to forming the layer, or to its falling apart, was calculated. The energies leave out the entropy that a gas loses on binding, and any solvent, so they don't by themselves say which density forms. ", "face": {"name": "bare GaN(10-10)", "made": "The slab was cut from the bulk crystal, with 4 bilayers and a bare, relaxed back. The lowest 2 are held. It keeps the lattice constants of r²SCAN+rVV10, and was relaxed again in each layer's own cell."}, "molecule": {"formula": "C₁₀H₆F₁₇N", "smiles": "NCCC(F)(F)C(F)(F)C(F)(F)C(F)(F)C(F)(F)C(F)(F)C(F)(F)C(F)(F)F", "R": "1H,1H,2H,2H-perfluorodecyl"}, "equation": "R–NH₂ → RNH₂*", "notation": "* marks what is on the face, and a negative energy is downhill from the clean face and the gas. A tilt is from the face's normal, and the thickness runs from the clean face's highest atom to each molecule's highest, both other than H, and is averaged over the cell's molecules. The change of work function is that of the vacuum level over the face, against that under the slab. It leaves out band bending.", "layers": [{"molecules_per_nm²": 3.04, "area_per_molecule_Å²": 32.9, "molecules_in_the_cell": 1, "k_points": "3×3", "energy_of_the_equation_per_molecule_eV": {"rev-vdW-DF2": -2.75, "r²SCAN+rVV10": -3.08, "optB88-vdW": -3.28, "BEEF-vdW": -2.65}, "energy_per_area_in_rev-vdW-DF2_eV_per_nm²": -8.4, "change_of_work_function_eV": {"rev-vdW-DF2": 0.13, "r²SCAN+rVV10": 0.19, "optB88-vdW": 0.14, "BEEF-vdW": 0.26}, "tilt_of_each_tail_degrees": [36], "thickness_Å": 12.3, "gauche_bonds_within_the_cell's_tails": 1, "each_molecule's_bonds_to_the_face_Å": ["N–Ga 1.89"], "packings_relaxed_with_the_potential": 236, "DFT's_other_packings_above_it_eV_per_molecule": [0.06, 0.15], "doubts": ["Some of these results are doubtful; see the notes after them."], "notes_on_the_results": {"doubts": ["Protons moved as it relaxed. In each cell the molecules have given 1 to the face, where by the equation they give none. The values are of the relaxed structure."]}}, {"molecules_per_nm²": 2.43, "area_per_molecule_Å²": 41.1, "molecules_in_the_cell": 2, "k_points": "2×2", "energy_of_the_equation_per_molecule_eV": {"rev-vdW-DF2": -2.79, "r²SCAN+rVV10": -3.14, "optB88-vdW": -3.33, "BEEF-vdW": -2.69}, "energy_per_area_in_rev-vdW-DF2_eV_per_nm²": -6.8, "change_of_work_function_eV": {"rev-vdW-DF2": 0.1, "r²SCAN+rVV10": 0.16, "optB88-vdW": 0.11, "BEEF-vdW": 0.2}, "tilt_of_each_tail_degrees": [53, 55], "thickness_Å": 10.1, "gauche_bonds_within_the_cell's_tails": 0, "each_molecule's_bonds_to_the_face_Å": ["N–Ga 1.86", "N–Ga 1.89"], "packings_relaxed_with_the_potential": 236, "DFT's_other_packings_above_it_eV_per_molecule": [0.37, 0.38, 0.51], "doubts": ["Some of these results are doubtful; see the notes after them."], "notes_on_the_results": {"doubts": ["Protons moved as it relaxed. In each cell the molecules have given 2 to the face, where by the equation they give none. The values are of the relaxed structure."]}}, {"molecules_per_nm²": 2.03, "area_per_molecule_Å²": 49.3, "molecules_in_the_cell": 1, "k_points": "2×3", "energy_of_the_equation_per_molecule_eV": {"rev-vdW-DF2": -2.81, "r²SCAN+rVV10": -3.22, "optB88-vdW": -3.35, "BEEF-vdW": -2.63}, "energy_per_area_in_rev-vdW-DF2_eV_per_nm²": -5.7, "change_of_work_function_eV": {"rev-vdW-DF2": -0.32, "r²SCAN+rVV10": -0.27, "optB88-vdW": -0.31, "BEEF-vdW": -0.23}, "tilt_of_each_tail_degrees": [63], "thickness_Å": 9.0, "gauche_bonds_within_the_cell's_tails": 0, "each_molecule's_bonds_to_the_face_Å": ["N–Ga 1.90"], "packings_relaxed_with_the_potential": 240, "DFT's_other_packings_above_it_eV_per_molecule": [0.05], "doubts": ["Some of these results are doubtful; see the notes after them."], "notes_on_the_results": {"doubts": ["Protons moved as it relaxed. In each cell the molecules have given 1 to the face, where by the equation they give none. The values are of the relaxed structure."]}}], "between_the_densities": {"molecules_per_nm²_with_the_lowest_energy_per_molecule": {"rev-vdW-DF2": 2.03, "r²SCAN+rVV10": 2.03, "optB88-vdW": 2.03, "BEEF-vdW": 2.43}, "one_density_is_within_0.05_eV_of_the_lowest_in_every_method": false, "energy_of_each_added_molecule_eV": {"from 2.03 to 2.43 per nm²": {"rev-vdW-DF2": -2.7, "r²SCAN+rVV10": -2.7, "optB88-vdW": -3.3, "BEEF-vdW": -3.0}, "from 2.43 to 3.04 per nm²": {"rev-vdW-DF2": -2.6, "r²SCAN+rVV10": -2.8, "optB88-vdW": -3.1, "BEEF-vdW": -2.5}}, "note": "An added molecule's energy is a small difference between two layers, which magnifies their errors several times."}, "structure_of_one_layer": {"molecules_per_nm²": 3.04, "cell_Å": [[5.584, 3.032, 0.0], [-2.469, 4.547, 0.0], [0.0, 0.0, 42.0]], "atoms_Å": ["Ga 4.11 2.42 1.25 held", "N 3.26 3.99 1.00 held", "Ga -1.23 2.26 1.80 held", "N -2.16 3.97 1.88 held", "Ga -0.01 0.02 3.78 held", "N -0.94 1.72 3.73 held", "Ga 0.16 3.03 4.62 held", "N -0.77 4.75 4.65 held", "Ga -1.08 5.31 6.52", "N 0.46 2.48 6.50", "Ga -1.25 2.27 7.42", "N -2.17 3.99 7.44", "Ga -2.43 4.56 9.33", "N -0.95 1.69 9.30", "Ga 0.09 3.15 9.93", "N -0.77 4.76 10.21", "Ga 1.32 0.90 1.25 held", "N 0.46 2.48 1.00 held", "Ga 1.56 3.78 1.80 held", "N 0.64 5.49 1.88 held", "Ga 2.78 1.54 3.78 held", "N 1.86 3.24 3.73 held", "Ga 2.95 4.55 4.62 held", "N 2.02 6.26 4.65 held", "Ga 1.72 6.82 6.51", "N 3.26 3.99 6.49", "Ga 1.56 3.80 7.41", "N 0.63 5.51 7.43", "Ga 0.30 6.05 9.31", "N 1.87 3.23 9.28", "Ga 2.95 4.53 10.30", "N 2.04 6.24 10.17", "N -4.82 5.27 12.00", "C -5.95 4.81 12.79", "C -6.89 5.93 13.31", "C -8.16 5.43 13.98", "F -8.68 4.36 13.26", "F -9.15 6.40 13.96", "C -7.99 4.99 15.47", "F -6.79 4.35 15.61", "F -7.95 6.14 16.22", "C -9.11 4.05 16.04", "F -10.33 4.62 15.78", "F -9.03 2.85 15.38", "C -9.00 3.77 17.58", "F -7.74 3.33 17.85", "F -9.21 4.95 18.24", "C -10.02 2.71 18.14", "F -9.84 1.53 17.47", "F -11.28 3.17 17.89", "C -9.89 2.42 19.68", "F -10.02 3.59 20.37", "F -8.65 1.91 19.92", "C -10.95 1.41 20.24", "F -12.20 1.93 20.07", "F -10.86 0.24 19.55", "C -10.81 1.06 21.76", "F -10.97 2.16 22.52", "F -11.78 0.17 22.08", "F -9.61 0.51 22.03", "H -3.77 3.62 11.10", "H -4.16 5.77 12.59", "H -5.59 4.22 13.65", "H -6.54 4.09 12.19", "H -6.36 6.60 14.00", "H -7.25 6.53 12.45"]}, "run_times": ["rev-vdW-DF2 relaxation of a molecule in VASP, with the learned potential PET-MAD-S choosing the steps, 2 runs (34 atoms): 573 to 950 s each on 32 vCPUs (AMD EPYC, Intel Xeon).", "single points of a molecule in VASP, in rev-vdW-DF2, optB88-vdW, BEEF-vdW (34 atoms): 1,063 s on 32 vCPUs (AMD EPYC).", "single points of a molecule in VASP, in r²SCAN+rVV10 (34 atoms): 461 s on 32 vCPUs (AMD EPYC).", "search over packings with the learned potential PET-MAD-S and D3, 12 runs (42 to 82 atoms): 171 to 560 s each on 16 vCPUs (AMD EPYC, Intel Xeon).", "rev-vdW-DF2 relaxation in VASP, with the learned potential PET-MAD-S choosing the steps, 12 runs (66 to 148 atoms): 383 to 4,245 s each on 32 vCPUs (AMD EPYC, Intel Xeon).", "rev-vdW-DF2 relaxation in VASP, with the learned potential PET-MAD-S choosing the steps, 5 runs (32 to 48 atoms): 454 to 686 s each on 16 vCPUs (AMD EPYC).", "single points in VASP, in rev-vdW-DF2, optB88-vdW, BEEF-vdW, 4 runs (66 to 148 atoms): 386 to 2,449 s each on 32 vCPUs (AMD EPYC, Intel Xeon).", "single points in VASP, in r²SCAN+rVV10, 6 runs (32 to 148 atoms): 812 to 6,814 s each on 32 vCPUs (AMD EPYC, Intel Xeon).", "single points in VASP, in rev-vdW-DF2, with spin, 3 runs (66 to 148 atoms): 545 to 1,960 s each on 32 vCPUs (AMD EPYC).", "single points in VASP, in rev-vdW-DF2, optB88-vdW, BEEF-vdW, 2 runs (32 to 48 atoms): 647 to 1,354 s each on 16 vCPUs (AMD EPYC).", "search over packings with the learned potential PET-MAD-S and D3, 7 runs (100 to 148 atoms): 444 to 1,315 s each on 32 vCPUs (AMD EPYC, Intel Xeon)."]}